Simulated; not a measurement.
{"material": "Fm-3m BaO(100) on Fm-3m ZrO₂(110)", "family": "junctions of semiconductors and insulators", "design": {"substrate": "ZrO2 Fm-3m", "film": "BaO", "fit": 1}, "method": "One abrupt interface between two stoichiometric slabs in vacuum, at 0 K, with the film strained to the substrate. Indices are on the axes of each space group's standard setting. Each crystal was relaxed beforehand in r²SCAN+rVV10 in VASP. The learned potential PET-MAD ranked its faces and endings, and with D3 chose the arrangement, and but for magnetic metals and some other magnets set the film's thinning and inner displacements and each slab's far face, which DFT holds as they are. r²SCAN+rVV10 in our DFT code (PAW, 480 eV, dipole correction) relaxed up to 6 Å on each side of the interface, and the same atoms of each slab alone, for up to three pairs of endings. The values are those of the pair with the highest work of separation less the cost of its two cuts, which is the potential's less what the bare slabs gain in DFT. Band edges are those of the unstrained bulk crystals in HSE06, plus any spin–orbit shift from r²SCAN in VASP, lined up by the atoms' potentials in each slab's middle, and followed to the interface along any field there.", "check_against_measurements": {"summary": "The valence offsets were compared with published measurements on 103 pairs, whatever face was measured, and the conduction offsets on 40, many of them derived from measured gaps. They were 0.91 and 0.93 eV off (root mean square). Half of the valence offsets were within 0.38 eV, but 19 missed by over 1 eV, and the worst by 3.9 eV. Sorted afterwards, those with a face that is said to be made neutral by a partly filled plane, or with a warning of a field, did no better than predicting no change, and those with a gap of over 6 eV were about 1.2 eV off. The work and the dipole are unchecked. About a fifth of the library was added after this comparison: most of its magnets, ordered alloys and semimetals, every crystal of over 24 atoms, and those with Pr, Nd or a noble gas.", "properties": {"valence offset": {"bar": "missed, with a mean error in a change of 0.92 eV, against a bar of 0.35 and 1.76 for predicting no change", "least_change_taken_as_resolved": "0.95 eV"}, "conduction offset": {"bar": "missed, with a mean error in a change of 0.70 eV, against a bar of 0.35 and 1.42 for predicting no change", "least_change_taken_as_resolved": "0.95 eV"}}}, "known_limit": "Our DFT code often warns that a k-mesh, which is shifted off Γ, lacks the crystal's symmetry. For 107 bulk crystals with that warning, the HSE06 gaps were within 0.1 eV of VASP's. Its effect on the slabs is untested.", "warnings": ["Nothing tests how far the two crystals would react in time, or whether this interface could be grown. Other faces, endings or oxygen contents can give very different values."], "caution": "Some of these results are doubtful; see the notes after them.", "substrate": {"formula": "ZrO2", "space_group": "Fm-3m", "lattice_lengths_A": [5.081, 5.081, 5.081], "face": "(110)", "cells_in_the_ending": 1, "outer_planes_before_relaxing": "ZrO₂, ZrO₂ at 1.8 Å", "on_the_relaxed_bare_face": "each element's outermost atom lies at a depth of 0.0 Å for O and 0.3 Å for Zr", "hse06_gap_eV": 5.0, "r2scan_rvv10_gap_without_spin_orbit_coupling_eV": 3.89, "spin_orbit_coupling_included": true, "bare_ionisation_energy_eV": 6.54, "bare_electron_affinity_eV": 1.55}, "film": {"formula": "BaO", "space_group": "Fm-3m", "lattice_lengths_A": [5.516, 5.516, 5.516], "face": "(100)", "cells_in_the_ending": 1, "outer_planes_before_relaxing": "BaO, BaO at 2.8 Å", "on_the_relaxed_bare_face": "each element's outermost atom lies at a depth of 0.0 Å for Ba and 0.1 Å for O", "note": "The lattice lengths are the unstrained crystal's, and the bare levels the strained film's.", "hse06_gap_eV": 3.23, "r2scan_rvv10_gap_without_spin_orbit_coupling_eV": 2.27, "spin_orbit_coupling_included": true, "bare_ionisation_energy_eV": 4.06, "bare_electron_affinity_eV": 0.83}, "fit": "6 cells of BaO(100) on 5 of ZrO₂(110), with [01-3] along [1-11], in 91.3 Å² and 249 atoms; the film is strained by +3.0% and −2.9% in the plane and +0.2% along its normal", "values": {"valence_offset_eV": 0.45, "conduction_offset_eV": -1.32, "work_of_separation_J_per_m2": 1.42, "shortest_distance_across_A": 2.04, "interface_dipole_eV": -2.04, "alignment": "straddling (type I), with the lower conduction edge in BaO and the higher valence edge in BaO"}, "standard_errors": {}, "definitions": {"valence_offset_eV": "The film's valence edge less the substrate's.", "conduction_offset_eV": "The film's conduction edge less the substrate's.", "work_of_separation_J_per_m2": "The energy to part the interface into two relaxed slabs, with the film still strained.", "shortest_distance_across_A": "The shortest distance between an atom of the substrate and one of the film.", "interface_dipole_eV": "How far joining raises the film's levels against the substrate's, from where a common vacuum level puts them."}, "search": ["the learned potential PET-MAD, with D3's dispersion, relaxed 32 placings, and has a work of separation of 1.51 J/m² for this one", "ZrO₂ ends, before relaxing and in one cell of its face, in ZrO₂, ZrO₂ at 1.8 Å", "BaO ends, before relaxing and in one cell of its face, in BaO, BaO at 2.8 Å"], "other_endings": [], "bonding": "shortest distance across 2.04 Å (O–Zr, the film's atom first); contacts within 1.17 times their covalent radii and 0.7 Å of both atoms' shortest: O–Zr 4.4 per nm² at 2.04–2.10 Å, Ba–O 13.1 per nm² at 2.47–3.13 Å, Ba–Zr 1.1 per nm² at 3.42 Å", "structure": {"cell_A": [[-7.185, 5.081, 0.0], [-3.593, -10.161, 0.0], [0.0, 0.0, 50.4]], "symbols": "Zr O O Zr O O Zr O O Zr O O Zr O O Zr O O Zr O O Zr O O Zr O O Zr O O Zr O O Zr O O Zr O O Zr O O Zr O O Zr O O Zr O O Zr O O Zr O O Zr O O Zr O O Zr O O Zr O O Zr O O Zr O O Zr O O Zr O O Zr O O Zr O O Zr O O Zr O O Zr O O Zr O O Zr O O Zr O O Zr O O Zr O O Zr O O Zr O O Zr O O Zr O O Zr O O Zr O O Zr O O Zr O O Zr O O Zr O O Zr O O Zr O O Zr O O Zr O O Zr O O Zr O O Zr O O Zr O O Ba O Ba O Ba O Ba O Ba O Ba O Ba O Ba O Ba O Ba O Ba O Ba O Ba O Ba O Ba O Ba O Ba O Ba O Ba O Ba O Ba O Ba O Ba O Ba O Ba O Ba O Ba O Ba O Ba O Ba O Ba O Ba O Ba O Ba O Ba O Ba O Ba O Ba O Ba O Ba O Ba O Ba O", "substrate_atoms": 165, "positions_from_the_learned_potential_A": [[-7.18, -5.08, 6.78], [-5.39, -3.85, 6.52], [-5.39, -1.22, 6.52], [-5.39, -2.54, 8.17], [-7.18, -1.28, 8.36], [-7.18, -3.81, 8.36], [-7.19, -5.08, 10.22], [-5.39, -3.81, 10.15], [-5.39, -1.26, 10.15], [-5.39, -2.54, 11.94], [-7.19, -1.27, 11.94], [-7.19, -3.81, 11.94], [-7.19, -5.08, 13.74], [-5.39, -3.81, 13.74], [-5.39, -1.27, 13.74], [-5.39, -2.54, 15.53], [-7.19, -1.27, 15.53], [-7.19, -3.81, 15.53], [-7.19, -5.08, 17.33], [-5.39, -3.81, 17.33], [-5.39, -1.27, 17.33], [-5.39, -2.54, 19.12], [-7.19, -1.27, 19.12], [-7.19, -3.81, 19.12], [-7.21, -5.06, 20.88], [-5.3, -3.64, 20.94], [-5.42, -1.12, 21.01], [-5.45, -2.58, 22.84], [-7.23, -1.39, 22.8], [-7.17, -3.92, 22.62], [-7.27, -5.12, 24.47], [-6.11, -3.44, 24.79], [-5.16, -1.19, 24.4], [-7.18, -0.0, 6.78], [-5.39, 1.23, 6.52], [-8.98, -6.3, 6.52], [-5.39, 2.54, 8.17], [-7.18, 3.8, 8.36], [-7.18, 1.27, 8.36], [-7.19, 0.0, 10.22], [-5.39, 1.27, 10.15], [-8.98, -6.34, 10.15], [-5.39, 2.54, 11.94], [-7.19, 3.81, 11.94], [-7.19, 1.27, 11.94], [-7.19, 0.0, 13.74], [-5.39, 1.27, 13.74], [-5.39, 3.81, 13.74], [-5.39, 2.54, 15.53], [-7.19, 3.81, 15.53], [-7.19, 1.27, 15.53], [-7.19, 0.0, 17.33], [-5.39, 1.27, 17.33], [-8.98, -6.35, 17.33], [-5.39, 2.54, 19.12], [-7.19, 3.81, 19.12], [-7.19, 1.27, 19.12], [-7.17, 0.03, 20.9], [-5.39, 1.43, 20.93], [-8.98, -6.18, 20.92], [-5.41, 2.49, 22.8], [-7.27, 3.69, 22.61], [-7.19, 1.15, 22.71], [-7.07, -0.11, 24.45], [-5.4, 1.27, 24.49], [-5.6, 3.82, 24.54], [-3.59, -5.08, 6.78], [-1.8, -3.85, 6.52], [-1.8, -1.22, 6.52], [-1.79, -2.54, 8.17], [-3.59, -1.28, 8.36], [-3.59, -3.81, 8.36], [-3.59, -5.08, 10.22], [-1.8, -3.81, 10.15], [-1.8, -1.26, 10.15], [-1.8, -2.54, 11.94], [-3.59, -1.27, 11.94], [-3.59, -3.81, 11.94], [-3.59, -5.08, 13.74], [-1.8, -3.81, 13.74], [-1.8, -1.27, 13.74], [-1.8, -2.54, 15.53], [-3.59, -1.27, 15.53], [-3.59, -3.81, 15.53], [-3.59, -5.08, 17.33], [-1.8, -3.81, 17.33], [-1.8, -1.27, 17.33], [-1.8, -2.54, 19.12], [-3.59, -1.27, 19.12], [-3.59, -3.81, 19.12], [-3.59, -5.04, 20.89], [-1.9, -3.62, 21.03], [-1.78, -1.05, 20.74], [-1.8, -2.63, 22.95], [-3.42, -1.35, 22.67], [-3.71, -3.87, 22.97], [-3.42, -5.18, 24.49], [-1.66, -3.84, 24.65], [-1.71, -1.17, 24.67], [-3.59, -0.0, 6.78], [-1.8, 1.23, 6.52], [-5.39, -6.3, 6.52], [-5.39, -7.62, 8.17], [-7.18, -6.37, 8.36], [-3.59, 1.27, 8.36], [-3.59, 0.0, 10.22], [-5.39, -8.89, 10.15], [-5.39, -6.34, 10.15], [-5.39, -7.62, 11.94], [-7.19, -6.35, 11.94], [-3.59, 1.27, 11.94], [-3.59, 0.0, 13.74], [-5.39, -8.89, 13.74], [-5.39, -6.35, 13.74], [-5.39, -7.62, 15.53], [-7.19, -6.35, 15.53], [-3.59, 1.27, 15.53], [-3.59, 0.0, 17.33], [-1.8, 1.27, 17.33], [-5.39, -6.35, 17.33], [-5.39, -7.62, 19.12], [-7.19, -6.35, 19.12], [-3.59, 1.27, 19.12], [-3.55, 0.0, 20.91], [-5.43, -8.7, 20.92], [-5.4, -6.17, 20.99], [-5.39, -7.54, 22.8], [-7.25, -6.46, 22.79], [-3.54, 1.23, 22.73], [-3.45, 0.05, 24.42], [-5.23, -8.76, 24.6], [-5.36, -6.09, 24.46], [-7.18, 5.08, 6.78], [-8.98, -3.85, 6.52], [-8.98, -1.22, 6.52], [-8.98, -2.54, 8.17], [-3.59, -6.37, 8.36], [-3.59, -8.89, 8.36], [-0.0, 0.0, 10.22], [-8.98, -3.81, 10.15], [-8.98, -1.26, 10.15], [-8.98, -2.54, 11.94], [-3.59, -6.35, 11.94], [-3.59, -8.89, 11.94], [0.0, 0.0, 13.74], [-8.98, -3.81, 13.74], [-8.98, -1.27, 13.74], [-8.98, -2.54, 15.53], [-3.59, -6.35, 15.53], [-3.59, -8.89, 15.53], [0.0, 0.0, 17.33], [-8.98, -3.81, 17.33], [-8.98, -1.27, 17.33], [-8.98, -2.54, 19.12], [-3.59, -6.35, 19.12], [-3.59, -8.89, 19.12], [-0.03, 0.01, 20.81], [-8.97, -3.64, 20.91], [-8.95, -1.09, 20.9], [-8.97, -2.58, 22.75], [-3.52, -6.46, 22.72], [-3.63, -8.97, 22.57], [-0.02, -0.02, 24.14], [-9.09, -3.84, 24.44], [-8.97, -1.28, 24.69], [-5.78, -6.61, 43.88], [-3.08, 1.01, 43.74], [-3.08, 1.02, 41.15], [-5.79, -6.6, 41.21], [-5.77, -6.61, 38.37], [-3.08, 1.01, 38.37], [-3.08, 1.01, 35.6], [-5.77, -6.61, 35.6], [-5.77, -6.61, 32.84], [-3.08, 1.01, 32.84], [-3.18, 1.0, 30.2], [-5.97, -6.57, 29.92], [-1.2, -0.01, 27.37], [-3.61, 0.18, 26.47], [-3.98, -1.53, 43.88], [-4.88, -4.07, 43.74], [-4.87, -4.07, 41.15], [-4.0, -1.52, 41.21], [-3.98, -1.53, 38.37], [-4.88, -4.07, 38.37], [-4.88, -4.07, 35.6], [-3.98, -1.53, 35.6], [-3.98, -1.53, 32.84], [-4.88, -4.07, 32.84], [-4.86, -4.11, 30.14], [-4.14, -1.59, 30.05], [-1.64, -4.24, 27.4], [-3.87, -4.7, 26.43], [-5.78, 1.86, 43.88], [-6.68, -0.69, 43.74], [-6.67, -0.68, 41.15], [-5.79, 1.87, 41.21], [-5.77, 1.86, 38.37], [-6.67, -0.68, 38.37], [-6.67, -0.68, 35.6], [-5.77, 1.86, 35.6], [-5.77, 1.86, 32.84], [-6.67, -0.68, 32.84], [-6.62, -0.69, 30.1], [-5.65, 1.85, 30.28], [-4.85, -2.13, 26.67], [-6.9, -0.44, 26.51], [-0.39, 0.16, 43.88], [-1.29, -2.38, 43.74], [-1.28, -2.37, 41.15], [-0.4, 0.18, 41.21], [-0.39, 0.17, 38.37], [-1.28, -2.37, 38.37], [-1.28, -2.37, 35.6], [-0.39, 0.17, 35.6], [-0.39, 0.17, 32.84], [-1.28, -2.37, 32.84], [-1.13, -2.34, 30.21], [-0.66, 0.2, 30.25], [-5.31, 2.33, 26.72], [-7.49, 2.9, 27.77], [-7.57, -3.22, 43.88], [-8.47, -5.77, 43.74], [-8.46, -5.76, 41.15], [-7.59, -3.21, 41.21], [-7.57, -3.22, 38.37], [-8.47, -5.76, 38.37], [-8.47, -5.76, 35.6], [-7.57, -3.22, 35.6], [-7.57, -3.22, 32.84], [-8.47, -5.76, 32.84], [-8.44, -5.72, 29.83], [-7.51, -3.21, 30.08], [-5.31, -6.69, 26.99], [-7.49, -5.42, 26.52], [-2.18, -4.92, 43.88], [-3.08, -7.46, 43.74], [-3.08, -7.45, 41.15], [-2.2, -4.91, 41.21], [-2.18, -4.91, 38.37], [-3.08, -7.45, 38.37], [-3.08, -7.45, 35.6], [-2.18, -4.91, 35.6], [-2.18, -4.91, 32.84], [-3.08, -7.45, 32.84], [-3.06, -7.53, 30.07], [-2.19, -4.91, 30.06], [-8.33, -2.89, 26.71], [-3.35, -8.16, 27.68]], "relaxed_positions_A": [[-7.18, -5.08, 6.78], [-5.39, -3.85, 6.52], [-5.39, -1.22, 6.52], [-5.39, -2.54, 8.17], [-7.18, -1.28, 8.36], [-7.18, -3.81, 8.36], [-7.19, -5.08, 10.22], [-5.39, -3.81, 10.15], [-5.39, -1.26, 10.15], [-5.39, -2.54, 11.94], [-7.19, -1.27, 11.94], [-7.19, -3.81, 11.94], [-7.19, -5.08, 13.74], [-5.39, -3.81, 13.74], [-5.39, -1.27, 13.74], [-5.39, -2.54, 15.53], [-7.19, -1.27, 15.53], [-7.19, -3.81, 15.53], [-7.19, -5.08, 17.33], [-5.39, -3.81, 17.33], [-5.39, -1.27, 17.33], [-5.39, -2.54, 19.12], [-7.19, -1.27, 19.12], [-7.19, -3.81, 19.12], [-7.21, -5.06, 20.89], [-5.3, -3.64, 20.94], [-5.42, -1.11, 21.01], [-5.45, -2.59, 22.85], [-7.23, -1.38, 22.8], [-7.17, -3.91, 22.63], [-7.27, -5.12, 24.46], [-6.1, -3.45, 24.79], [-5.16, -1.18, 24.41], [-7.18, -0.0, 6.78], [-5.39, 1.23, 6.52], [-8.98, -6.3, 6.52], [-5.39, 2.54, 8.17], [-7.18, 3.8, 8.36], [-7.18, 1.27, 8.36], [-7.19, 0.0, 10.22], [-5.39, 1.27, 10.15], [-8.98, -6.34, 10.15], [-5.39, 2.54, 11.94], [-7.19, 3.81, 11.94], [-7.19, 1.27, 11.94], [-7.19, 0.0, 13.74], [-5.39, 1.27, 13.74], [-5.39, 3.81, 13.74], [-5.39, 2.54, 15.53], [-7.19, 3.81, 15.53], [-7.19, 1.27, 15.53], [-7.19, 0.0, 17.33], [-5.39, 1.27, 17.33], [-8.98, -6.35, 17.33], [-5.39, 2.54, 19.12], [-7.19, 3.81, 19.12], [-7.19, 1.27, 19.12], [-7.17, 0.04, 20.91], [-5.39, 1.43, 20.94], [-8.98, -6.18, 20.91], [-5.42, 2.49, 22.81], [-7.28, 3.7, 22.6], [-7.18, 1.16, 22.73], [-7.07, -0.11, 24.46], [-5.39, 1.27, 24.5], [-5.61, 3.82, 24.54], [-3.59, -5.08, 6.78], [-1.8, -3.85, 6.52], [-1.8, -1.22, 6.52], [-1.79, -2.54, 8.17], [-3.59, -1.28, 8.36], [-3.59, -3.81, 8.36], [-3.59, -5.08, 10.22], [-1.8, -3.81, 10.15], [-1.8, -1.26, 10.15], [-1.8, -2.54, 11.94], [-3.59, -1.27, 11.94], [-3.59, -3.81, 11.94], [-3.59, -5.08, 13.74], [-1.8, -3.81, 13.74], [-1.8, -1.27, 13.74], [-1.8, -2.54, 15.53], [-3.59, -1.27, 15.53], [-3.59, -3.81, 15.53], [-3.59, -5.08, 17.33], [-1.8, -3.81, 17.33], [-1.8, -1.27, 17.33], [-1.8, -2.54, 19.12], [-3.59, -1.27, 19.12], [-3.59, -3.81, 19.12], [-3.59, -5.04, 20.9], [-1.89, -3.62, 21.03], [-1.79, -1.04, 20.74], [-1.8, -2.63, 22.97], [-3.42, -1.35, 22.67], [-3.71, -3.87, 22.98], [-3.42, -5.19, 24.5], [-1.66, -3.85, 24.67], [-1.71, -1.18, 24.67], [-3.59, -0.0, 6.78], [-1.8, 1.23, 6.52], [-5.39, -6.3, 6.52], [-5.39, -7.62, 8.17], [-7.18, -6.37, 8.36], [-3.59, 1.27, 8.36], [-3.59, 0.0, 10.22], [-5.39, -8.89, 10.15], [-5.39, -6.34, 10.15], [-5.39, -7.62, 11.94], [-7.19, -6.35, 11.94], [-3.59, 1.27, 11.94], [-3.59, 0.0, 13.74], [-5.39, -8.89, 13.74], [-5.39, -6.35, 13.74], [-5.39, -7.62, 15.53], [-7.19, -6.35, 15.53], [-3.59, 1.27, 15.53], [-3.59, 0.0, 17.33], [-1.8, 1.27, 17.33], [-5.39, -6.35, 17.33], [-5.39, -7.62, 19.12], [-7.19, -6.35, 19.12], [-3.59, 1.27, 19.12], [-3.56, 0.01, 20.91], [-5.42, -8.69, 20.92], [-5.39, -6.17, 20.99], [-5.4, -7.54, 22.8], [-7.25, -6.46, 22.78], [-3.54, 1.24, 22.74], [-3.45, 0.05, 24.42], [-5.23, -8.76, 24.61], [-5.36, -6.09, 24.45], [-7.18, 5.08, 6.78], [-8.98, -3.85, 6.52], [-8.98, -1.22, 6.52], [-8.98, -2.54, 8.17], [-3.59, -6.37, 8.36], [-3.59, -8.89, 8.36], [-0.0, 0.0, 10.22], [-8.98, -3.81, 10.15], [-8.98, -1.26, 10.15], [-8.98, -2.54, 11.94], [-3.59, -6.35, 11.94], [-3.59, -8.89, 11.94], [0.0, 0.0, 13.74], [-8.98, -3.81, 13.74], [-8.98, -1.27, 13.74], [-8.98, -2.54, 15.53], [-3.59, -6.35, 15.53], [-3.59, -8.89, 15.53], [0.0, 0.0, 17.33], [-8.98, -3.81, 17.33], [-8.98, -1.27, 17.33], [-8.98, -2.54, 19.12], [-3.59, -6.35, 19.12], [-3.59, -8.89, 19.12], [-0.04, 0.02, 20.81], [-8.97, -3.63, 20.91], [-8.95, -1.09, 20.9], [-8.97, -2.58, 22.76], [-3.51, -6.45, 22.72], [-3.63, -8.96, 22.58], [-0.02, -0.02, 24.14], [-9.09, -3.84, 24.45], [-8.97, -1.28, 24.71], [-5.77, -6.62, 43.86], [-3.08, 1.0, 43.72], [-3.07, 1.01, 41.13], [-5.79, -6.61, 41.19], [-5.77, -6.61, 38.35], [-3.07, 1.01, 38.35], [-3.07, 1.01, 35.58], [-5.77, -6.61, 35.58], [-5.77, -6.61, 32.82], [-3.07, 1.01, 32.82], [-3.17, 1.0, 30.16], [-5.94, -6.6, 29.93], [-1.18, -0.03, 27.36], [-3.6, 0.18, 26.48], [-3.97, -1.53, 43.86], [-4.87, -4.08, 43.72], [-4.86, -4.07, 41.13], [-3.99, -1.52, 41.19], [-3.97, -1.53, 38.35], [-4.87, -4.07, 38.35], [-4.87, -4.07, 35.58], [-3.97, -1.53, 35.58], [-3.97, -1.53, 32.82], [-4.87, -4.07, 32.82], [-4.85, -4.11, 30.1], [-4.13, -1.6, 30.06], [-1.65, -4.28, 27.41], [-3.88, -4.73, 26.44], [-5.77, 1.85, 43.86], [-6.67, -0.69, 43.72], [-6.66, -0.68, 41.13], [-5.79, 1.86, 41.19], [-5.77, 1.86, 38.35], [-6.66, -0.69, 38.35], [-6.66, -0.69, 35.58], [-5.77, 1.86, 35.58], [-5.77, 1.86, 32.82], [-6.66, -0.69, 32.82], [-6.62, -0.68, 30.06], [-5.63, 1.85, 30.26], [-4.86, -2.13, 26.68], [-6.89, -0.45, 26.52], [-0.38, 0.16, 43.86], [-1.28, -2.39, 43.72], [-1.27, -2.38, 41.13], [-0.4, 0.17, 41.19], [-0.38, 0.16, 38.35], [-1.28, -2.38, 38.35], [-1.28, -2.38, 35.58], [-0.38, 0.16, 35.58], [-0.38, 0.16, 32.82], [-1.28, -2.38, 32.82], [-1.14, -2.35, 30.2], [-0.64, 0.18, 30.23], [-5.32, 2.32, 26.74], [-7.5, 2.86, 27.76], [-7.56, -3.23, 43.86], [-8.47, -5.77, 43.72], [-8.46, -5.77, 41.13], [-7.58, -3.22, 41.19], [-7.56, -3.23, 38.35], [-8.46, -5.77, 38.35], [-8.46, -5.77, 35.58], [-7.56, -3.23, 35.58], [-7.56, -3.23, 32.82], [-8.46, -5.77, 32.82], [-8.44, -5.72, 29.84], [-7.49, -3.21, 30.08], [-5.33, -6.74, 26.97], [-7.49, -5.43, 26.51], [-2.18, -4.92, 43.86], [-3.08, -7.47, 43.72], [-3.07, -7.46, 41.13], [-2.19, -4.91, 41.19], [-2.17, -4.92, 38.35], [-3.07, -7.46, 38.35], [-3.07, -7.46, 35.58], [-2.17, -4.92, 35.58], [-2.17, -4.92, 32.82], [-3.07, -7.46, 32.82], [-3.07, -7.52, 30.06], [-2.19, -4.93, 30.06], [-8.31, -2.9, 26.72], [-3.33, -8.18, 27.67]], "largest_force_eV_per_A": 0.033}, "notes_on_the_results": {"warnings": ["The joined cell has rearranged, moving an atom of O in BaO by 1.5 Å, and another search could end elsewhere."]}, "run_times": ["structure search with the learned potential PET-MAD and D3 (249 atoms): 1,239 s on 16 vCPUs (AMD EPYC).", "r²SCAN+rVV10 potentials and edges of a bulk crystal in our DFT code, 2 runs (2 to 3 atoms): 3 to 4 s each on 16 vCPUs (AMD EPYC).", "HSE06 band edges of a bulk crystal in our DFT code, 2 runs (2 to 3 atoms): 5 to 7 s each on 16 vCPUs (AMD EPYC, Intel Xeon).", "r²SCAN+rVV10 relaxation of a slab in our DFT code, 3 runs (84 to 249 atoms): 51 to 310 s each on 16 vCPUs (AMD EPYC).", "r²SCAN+rVV10 single point of a slab in our DFT code, 3 runs (84 to 249 atoms): 66 to 561 s each on 16 vCPUs (AMD EPYC, Intel Xeon)."]}